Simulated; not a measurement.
{"series": "Adsorption of the methylaluminium chlorides on bare hexagonal La₂O₃(0001)", "what_changes": "the number of Cl", "about": "These values are gathered from the members' own records, and the series may have further members that aren't given here. A pair of members is compared in the methods that have both. The methods disagree on it if two put it in opposite orders, each by more than any stated margin, and it's otherwise too close to tell if one is within that margin. Signs are counted likewise. A percentage is null where the mean size is within the margin. Agreement between methods doesn't show that they're right.", "quantities": [{"quantity": "adsorption energy, in eV", "methods_and_checks": ["Plane-wave PAW DFT, with one adsorbate in a periodic slab's cell. A learned potential proposed the poses, r²SCAN+rVV10 relaxed the best, and the other functionals took its lowest structure, which they relaxed again on metals and left as it was elsewhere, so another form may be lower in them. Each value is for the lowest structure found in which the adsorbate stays whole, counted from the clean slab and the free adsorbate, and is negative for binding. A member that reacted in every start, or in effect in its lowest structure, is missing. Reactions weren't searched for and no barrier was calculated, so a member with no remark on a lower product may be only metastable too. Members can also differ in their cell, as each one's coverage shows, and unlike surfaces in their slab's thickness and in how fully they're ended."], "members": [{"member": "AlMe3", "note": "0.8 per nm²; Al bonded to the surface's O at 1.81 Å; counted from the monomer, though its vapour can be largely dimers; its class is unchecked against measurements", "r²SCAN+rVV10": -2.55, "rev-vdW-DF2": -2.15, "RPBE-D3": -1.95, "HSE06-D3": -2.81, "ωB97M-V": -2.56}, {"member": "AlMe2Cl", "note": "0.8 per nm²; Al bonded to the surface's O at 1.79 Å; counted from the monomer, though its vapour can be largely dimers; its class is unchecked against measurements", "r²SCAN+rVV10": -2.87, "rev-vdW-DF2": -2.46, "RPBE-D3": -2.26, "HSE06-D3": -3.17, "ωB97M-V": -2.9}, {"member": "AlCl3", "note": "0.8 per nm²; Al bonded to the surface's O at 1.74 Å; counted from the monomer, though its vapour can be largely dimers; its class is unchecked against measurements", "r²SCAN+rVV10": -3.59, "rev-vdW-DF2": -3.17, "RPBE-D3": -2.92, "HSE06-D3": -3.94, "ωB97M-V": -3.63}], "agreement": {"margin": 0.05, "all methods": {"on_each_member's_sign": {"agree": 3, "disagree": 0}, "on_each_pair's_order": {"agree": 3, "disagree": 0}}, "rev-vdW-DF2 against r²SCAN+rVV10": {"on_each_member's_sign": {"agree": 3, "disagree": 0}, "on_each_pair's_order": {"agree": 3, "disagree": 0}, "mean_difference": 0.41, "mean_absolute_difference_as_percent_of_the_mean_size": 13.7, "mean_absolute_difference_in_changes_between_members_as_percent_of_their_mean_size": 1.9}, "RPBE-D3 against r²SCAN+rVV10": {"on_each_member's_sign": {"agree": 3, "disagree": 0}, "on_each_pair's_order": {"agree": 3, "disagree": 0}, "mean_difference": 0.627, "mean_absolute_difference_as_percent_of_the_mean_size": 20.9, "mean_absolute_difference_in_changes_between_members_as_percent_of_their_mean_size": 6.7}, "HSE06-D3 against r²SCAN+rVV10": {"on_each_member's_sign": {"agree": 3, "disagree": 0}, "on_each_pair's_order": {"agree": 3, "disagree": 0}, "mean_difference": -0.303, "mean_absolute_difference_as_percent_of_the_mean_size": 10.1, "mean_absolute_difference_in_changes_between_members_as_percent_of_their_mean_size": 8.7}, "ωB97M-V against r²SCAN+rVV10": {"on_each_member's_sign": {"agree": 3, "disagree": 0}, "on_each_pair's_order": {"agree": 3, "disagree": 0}, "mean_difference": -0.0267, "mean_absolute_difference_as_percent_of_the_mean_size": 0.9, "mean_absolute_difference_in_changes_between_members_as_percent_of_their_mean_size": 2.9}}}]}